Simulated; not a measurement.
{"formula": "YSiBO5", "space_group": "P3_121", "property": "effective masses", "method": {"name": "r²SCAN without spin–orbit coupling or phonons, as the bare bands' conductivity masses, averaged over each edge's carriers at 300 K", "program": "The DFT code and BoltzTraP2 26.3.1", "known_error": "In our tests against HSE06 with spin–orbit coupling, r²SCAN's mean masses were 8% off for the electrons of 12 semiconductors and 13% off for the holes of nine, which were mostly too light."}, "notes": ["A carrier's mass is the harmonic mean over directions.", "The distance to the next band is the least at one k-point, among the states within 0.1 eV of the edge.", "The remaining notes are on the crystal's structure and ground state.", "The gap in r²SCAN is typically 20 to 30% too narrow, by our tests."], "caution": "The crystal's structure or ground state is in some doubt; see the notes after the results.", "values": {"electron_mass_mₑ": 2.7, "electron_masses_by_direction_mₑ": {"in the ab plane": 3.2, "along c": 2.1}, "electron_density_of_states_mass_mₑ": 2.9, "effective_density_of_conduction_states_at_300_K_per_cm3": 1.2e+20, "conduction_bottom_at": "Γ", "distance_to_the_next_conduction_band_eV": 0.0, "hole_mass_mₑ": 1.4, "hole_masses_by_direction_mₑ": {"in the ab plane": 11, "along c": 0.49}, "hole_density_of_states_mass_mₑ": 2.9, "effective_density_of_valence_states_at_300_K_per_cm3": 1.3e+20, "valence_top_at": "Γ", "distance_to_the_next_valence_band_eV": 0.96}, "structure": {"cell": {"a": 6.58, "c": 6.678}, "sites": [["Y", "3a", 0.4132, 0, "1/3"], ["Si", "3b", 0.4313, 0, "5/6"], ["B", "3a", 0.8901, 0, "1/3"], ["O", "3b", 0.9547, 0, "5/6"], ["O", "6c", 0.1377, 0.619, 0.3402], ["O", "6c", 0.1616, 0.3567, 0.0312]], "relaxed_in": "r²SCAN", "starting_structure": "a guess, made by putting other elements into another crystal's structure, and relaxing or resizing it with learned potentials"}, "ground_state": {"method": "r²SCAN", "program": "dft", "energy_above_hull_meV_per_atom": 35, "magnetic_order": "none"}, "notes_on_the_results": {"notes": ["The remaining notes are on the crystal's structure and ground state.", "Another structure of this formula, one built by analogy with a form of NdSiBO₅, in space group P3_1, lies 17 meV per atom below the crystal."]}, "run_times": {"this_property": ["r²SCAN single point with band energies, 5 runs (24 atoms, 48 k-points): from 10 s (bands at 38 k-points) to 45 s (bands at 320 k-points) on 16 vCPUs (AMD EPYC), summing to 2.2 min.", "r²SCAN single point with band energies (24 atoms, 48 k-points, bands at 18 k-points): 21 s on 4 vCPUs (AMD EPYC).", "BoltzTraP2, band interpolation and Boltzmann transport (24 atoms, 7 bands, 436 irreducible k-points): 15 s on 4 vCPUs (Intel Xeon).", "Together these used 38 vCPU-minutes."]}}